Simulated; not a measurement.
{"material": "Fd-3m HfMo₂(111) on Pnma BaSi₂O₅(100)", "family": "metals on semiconductors and insulators", "design": {"substrate": "BaSi2O5", "film": "HfMo2", "fit": 1}, "method": "One abrupt interface between two stoichiometric slabs in vacuum, at 0 K, with the film strained to the substrate. Indices are on the axes of each space group's standard setting. Each crystal was relaxed beforehand in r²SCAN+rVV10 in VASP. The learned potential PET-MAD ranked its faces and endings, and with D3 chose the arrangement, and but for magnetic metals and some other magnets set the film's thinning and inner displacements and each slab's far face, which DFT holds as they are. r²SCAN+rVV10 in our DFT code (PAW, 480 eV, dipole correction) relaxed up to 6 Å on each side of the interface, and the same atoms of each slab alone, for up to three pairs of endings. The values are those of the pair with the highest work of separation less the cost of its two cuts, which is the potential's less what the bare slabs gain in DFT. Band edges are those of the unstrained bulk crystals in HSE06, plus any spin–orbit shift from r²SCAN in VASP, lined up by the atoms' potentials in each slab's middle, and followed to the interface along any field there.", "check_against_measurements": {"summary": "The barriers were compared with published measurements on 249 pairs, whatever face was measured and with a pair's two barriers related by its measured gap, and were 0.45 eV off for electrons and 0.53 for holes (root mean square), with the largest misses on wide gaps. Their differences between two substrates under one metal beat predicting none, though for electrons only narrowly without the gaps of over 5 eV, but those between two metals on one substrate didn't: they were 0.44 eV off against 0.38, though 70% of those measured at 0.2 eV or more had the right sign. The works were compared with those of 62 pairs, mostly from liquid drops on ceramics or glass and then raised by 28% (the median by which the solid metals' calculated surface energies exceed their liquids' measured surface tensions), and were 0.76 J/m² too high on average, most of all on nitrides, SiC and diamond, and their differences were worse than predicting none (1.04 against 0.54 J/m²). The dipole is unchecked. Where two metals' barriers were calculated to differ by 0.65 eV or more, the measured difference was typically a third of that, so a ranking of metals is the calculation's, and may not hold in real contacts. The 25 electron barriers that were calculated at 0.6 eV or less, with 1.5 eV or more for holes, were 0.5 eV too low on average. About a fifth of the library was added after this comparison: most of its magnets, ordered alloys and semimetals, every crystal of over 24 atoms, and those with Pr, Nd or a noble gas. Eleven electron barriers with those metals, seven of them Cr's, were then 0.77 eV off, or 0.43 without Cr on BN, which was 2.2 eV too low. Three more were stopped unfinished.", "properties": {"electron barrier": {"bar": "missed, with an error in a change of substrate of 0.63 eV, against a bar of 0.40 and 1.31 for predicting no change", "least_change_taken_as_resolved": "0.65 eV"}, "hole barrier": {"bar": "missed, with an error in a change of substrate of 0.80 eV, against a bar of 0.40 and 1.71 for predicting no change", "least_change_taken_as_resolved": "0.8 eV"}}, "failed": {"a barrier's change between two metals on one substrate": "an error of 0.44 eV, against a bar of 0.40 and 0.38 for predicting no change", "work of separation": "an error in a change of 1.04 J/m², against a bar of 0.45 and 0.54 for predicting no change"}}, "known_limit": "Against measurements of liquid metals on crystals with a gap, this method's works of separation did worse than predicting no change. They are those of ideal, clean faces, and can be many times the measured ones, above all on diamond, SiC and nitrides.", "warnings": ["Only those faces of BaSi₂O₅ that have small cells were tried, so it may have one of lower energy.", "Nothing tests how far the two crystals would react in time, or whether this interface could be grown. Other faces, endings or oxygen contents can give very different values."], "substrate": {"formula": "BaSi2O5", "space_group": "Pnma", "lattice_lengths_A": [13.518, 7.658, 4.581], "face": "(100)", "cells_in_the_ending": 1, "outer_planes_before_relaxing": "Ba, O₂ at 0.6 Å, Si₂O at 1.8 Å, O₂ at 2.4 Å", "on_the_relaxed_bare_face": "each element's outermost atom lies at a depth of 0.0 Å for Ba, 0.3 Å for O and 1.6 Å for Si", "hse06_gap_eV": 6.68, "r2scan_rvv10_gap_without_spin_orbit_coupling_eV": 5.45, "spin_orbit_coupling_included": true, "bare_ionisation_energy_eV": 6.08, "bare_electron_affinity_eV": -0.6}, "film": {"formula": "HfMo2", "space_group": "Fd-3m", "lattice_lengths_A": [7.535, 7.535, 7.535], "face": "(111)", "cells_in_the_ending": 1, "outer_planes_before_relaxing": "Hf, Mo₃ at 1.6 Å", "on_the_relaxed_bare_face": "each element's outermost atom lies at a depth of 0.0 Å for Hf and 1.4 Å for Mo", "note": "The lattice lengths are the unstrained crystal's, and the bare levels the strained film's.", "bare_work_function_eV": 2.95}, "fit": "3 cells of HfMo₂(111) on 2 of BaSi₂O₅(100), with [11-2] along [01-1], in 70.2 Å² and 150 atoms; the film is strained by −0.7% and −4.2% in the plane and +2.2% along its normal", "values": {"electron_barrier_eV": 1.13, "hole_barrier_eV": 5.55, "work_of_separation_J_per_m2": 1.25, "shortest_distance_across_A": 2.16, "interface_dipole_eV": 2.42}, "standard_errors": {"work_of_separation_J_per_m2": 0.12, "electron_barrier_eV": 0.06, "hole_barrier_eV": 0.06, "interface_dipole_eV": 0.52, "shortest_distance_across_A": 0.01}, "definitions": {"electron_barrier_eV": "The substrate's conduction edge less the Fermi level.", "hole_barrier_eV": "The Fermi level less the substrate's valence edge.", "work_of_separation_J_per_m2": "The energy to part the interface into two relaxed slabs, with the film still strained.", "shortest_distance_across_A": "The shortest distance between an atom of the substrate and one of the film.", "interface_dipole_eV": "How far joining raises the film's levels against the substrate's, from where a common vacuum level puts them.", "standard_errors": "Rough allowances for tied endings, a field in a slab, charge in r²SCAN's bands or a semimetal's gap on the k-mesh. They aren't statistical, and leave out the method's own error."}, "search": ["the learned potential PET-MAD, with D3's dispersion, relaxed 48 placings of 3 pairs of endings, and has a work of separation of 1.57 J/m² for this one", "BaSi₂O₅ ends, before relaxing and in one cell of its face, in Ba, O₂ at 0.6 Å, Si₂O at 1.8 Å, O₂ at 2.4 Å", "HfMo₂ ends, before relaxing and in one cell of its face, in Hf, Mo₃ at 1.6 Å"], "other_endings": ["in the same DFT with HfMo₂ ending in Hf, Mo at 0.5 Å, Hf at 1.1 Å, Mo₃ at 2.7 Å, which ranks 0.01 J/m² behind: electron barrier 1.02 eV, hole barrier 5.66 eV, dipole +3.45 eV and work of separation 1.01 J/m², with a bare work function of 3.87 eV for HfMo₂ and Hf–O nearest across (its joined cell's furthest atom, of O, moved 0.87 Å; less sure, for a field in a slab)", "in the same DFT with HfMo₂ ending in Mo₃, Hf at 1.6 Å, Mo at 2.2 Å, Hf at 2.7 Å, which ranks 0.18 J/m² behind: electron barrier 1.48 eV, hole barrier 5.20 eV, dipole +3.99 eV and work of separation 0.82 J/m², with a bare work function of 4.87 eV for HfMo₂ and Mo–O nearest across (its joined cell's furthest atom, of O, moved 0.45 Å)", "another pair of endings ties with the first, in this ranking or in the potential's alone, so its values could have come first"], "bonding": "shortest distance across 2.16 Å (Hf–O, the film's atom first); contacts within 1.17 times their covalent radii and 0.7 Å of both atoms' shortest: Hf–O 4.3 per nm² at 2.16–2.22 Å, Mo–Ba 5.7 per nm² at 3.37–3.99 Å", "structure": {"cell_A": [[4.581, 7.658, 0.0], [-4.581, 7.658, 0.0], [0.0, 0.0, 46.08]], "symbols": "Ba O O O Si Si O O O O Si Si O O O Ba Ba O O O Si Si O O O O Si Si O O O Ba Ba O O O Si Si O O O O Si Si O O O Ba Ba O O O Si Si O O O O Si Si O O O Ba Ba O O O Si Si O O O O Si Si O O O Ba Ba O O O Si Si O O O O Si Si O O O Ba Mo Hf Mo Mo Mo Hf Mo Hf Mo Mo Mo Hf Mo Hf Mo Mo Mo Hf Mo Hf Mo Mo Mo Hf Mo Hf Mo Mo Mo Hf Mo Hf Mo Mo Mo Hf Mo Hf Mo Mo Mo Hf Mo Hf Mo Mo Mo Hf Mo Hf Mo Mo Mo Hf", "substrate_atoms": 96, "positions_from_the_learned_potential_A": [[-1.32, 9.57, 6.57], [1.18, 3.42, 6.92], [-3.4, 8.07, 6.91], [0.2, 5.74, 7.89], [0.65, 7.28, 8.17], [0.65, 4.21, 8.17], [-0.7, 11.09, 8.7], [-0.7, 8.06, 8.7], [1.59, 4.27, 9.52], [1.59, 7.21, 9.52], [-1.66, 8.02, 10.02], [-1.66, 11.13, 10.02], [-2.1, 9.57, 10.3], [-1.08, 11.76, 11.34], [3.5, 7.38, 11.34], [1.0, 5.74, 11.91], [-1.0, 9.57, 13.09], [1.08, 3.55, 13.66], [-3.5, 7.94, 13.66], [2.15, 5.74, 14.68], [1.67, 7.29, 14.97], [1.67, 4.2, 14.97], [-1.59, 11.03, 15.47], [-1.59, 8.11, 15.47], [0.7, 4.28, 16.29], [0.7, 7.21, 16.29], [-0.62, 8.03, 16.79], [-0.62, 11.11, 16.79], [-0.14, 9.57, 17.08], [-1.21, 11.76, 18.1], [3.37, 7.38, 18.1], [1.29, 5.74, 18.67], [-1.29, 9.57, 19.85], [1.21, 3.51, 20.48], [-3.34, 7.88, 20.55], [0.3, 5.76, 21.56], [0.73, 7.29, 21.93], [0.61, 4.17, 21.77], [-0.76, 10.99, 22.4], [-0.57, 7.98, 22.64], [1.51, 4.11, 23.16], [1.78, 7.16, 23.21], [-1.71, 7.93, 23.77], [-1.77, 10.95, 23.67], [-2.23, 9.44, 23.96], [-1.29, 11.63, 25.05], [3.53, 7.83, 25.1], [0.92, 5.6, 25.29], [3.26, 9.57, 6.57], [1.18, 11.08, 6.92], [1.18, 8.07, 6.91], [0.2, 13.4, 7.89], [-3.93, 7.28, 8.17], [0.65, 11.87, 8.17], [-0.7, 3.43, 8.7], [3.88, 8.06, 8.7], [1.59, 11.93, 9.52], [-2.99, 7.21, 9.52], [2.92, 8.02, 10.02], [-1.66, 3.47, 10.02], [2.48, 9.57, 10.3], [-1.08, 4.11, 11.34], [-1.08, 7.38, 11.34], [1.0, 13.4, 11.91], [-1.0, 1.91, 13.09], [1.08, 11.21, 13.66], [1.08, 7.94, 13.66], [-2.43, 5.74, 14.68], [-2.91, 7.29, 14.97], [1.67, 11.86, 14.97], [-1.59, 3.38, 15.47], [2.99, 8.11, 15.47], [0.7, 11.94, 16.29], [-3.88, 7.21, 16.29], [3.96, 8.03, 16.79], [-0.62, 3.46, 16.79], [-0.14, 1.91, 17.08], [-1.21, 4.11, 18.1], [-1.21, 7.38, 18.1], [-3.29, 5.74, 18.67], [3.29, 9.57, 19.85], [1.01, 11.25, 20.45], [1.2, 8.05, 20.65], [-0.05, 13.44, 21.6], [-3.96, 7.27, 21.85], [0.46, 11.89, 21.77], [-0.8, 3.46, 22.17], [4.01, 8.23, 22.43], [1.48, 11.99, 23.03], [-2.96, 7.09, 23.15], [2.95, 8.22, 23.66], [-1.76, 3.54, 23.49], [2.28, 9.68, 23.74], [-1.19, 4.28, 24.75], [-1.33, 7.26, 25.18], [0.87, 13.29, 25.31], [0.32, 14.13, 39.51], [1.84, 11.58, 39.03], [1.84, 3.92, 37.51], [-0.47, 12.84, 37.51], [-0.47, 10.31, 37.51], [1.82, 11.57, 35.84], [-1.24, 11.57, 35.31], [0.29, 14.13, 34.74], [0.28, 11.57, 33.1], [-2.01, 5.19, 33.1], [2.57, 5.19, 33.1], [0.27, 14.12, 31.47], [1.81, 11.57, 30.88], [-1.25, 11.57, 30.37], [-1.24, 3.94, 28.54], [1.1, 10.26, 28.56], [1.04, 12.83, 28.68], [-1.29, 11.37, 27.21], [0.32, 9.02, 39.51], [1.84, 6.48, 39.03], [-2.74, 6.47, 37.51], [-0.47, 7.73, 37.51], [-0.47, 5.21, 37.51], [1.82, 6.47, 35.84], [-1.24, 6.46, 35.31], [0.29, 9.02, 34.74], [0.28, 6.46, 33.1], [2.57, 7.74, 33.1], [-2.01, 7.74, 33.1], [0.31, 9.02, 31.49], [1.8, 6.46, 30.91], [-1.26, 6.46, 30.38], [3.33, 6.37, 28.62], [1.01, 5.17, 28.69], [1.09, 7.76, 28.66], [-1.31, 6.94, 27.3], [0.32, 3.92, 39.51], [-2.74, 9.03, 39.03], [1.84, 9.02, 37.51], [-0.47, 2.63, 37.51], [4.11, 7.76, 37.51], [-2.76, 9.02, 35.84], [3.34, 9.02, 35.31], [0.29, 3.91, 34.74], [0.28, 1.36, 33.1], [-2.01, 10.29, 33.1], [2.57, 10.29, 33.1], [0.27, 3.91, 31.43], [-2.82, 9.02, 30.92], [3.31, 9.03, 30.3], [-1.21, 9.11, 28.88], [-3.65, 7.73, 28.7], [0.94, 2.64, 28.59], [3.36, 8.76, 27.02]], "relaxed_positions_A": [[-1.32, 9.57, 6.57], [1.18, 3.42, 6.92], [-3.4, 8.07, 6.91], [0.2, 5.74, 7.89], [0.65, 7.28, 8.17], [0.65, 4.21, 8.17], [-0.7, 11.09, 8.7], [-0.7, 8.06, 8.7], [1.59, 4.27, 9.52], [1.59, 7.21, 9.52], [-1.66, 8.02, 10.02], [-1.66, 11.13, 10.02], [-2.1, 9.57, 10.3], [-1.08, 11.76, 11.34], [3.5, 7.38, 11.34], [1.0, 5.74, 11.91], [-1.0, 9.57, 13.09], [1.08, 3.55, 13.66], [-3.5, 7.94, 13.66], [2.15, 5.74, 14.68], [1.67, 7.29, 14.97], [1.67, 4.2, 14.97], [-1.59, 11.03, 15.47], [-1.59, 8.11, 15.47], [0.7, 4.28, 16.29], [0.7, 7.21, 16.29], [-0.62, 8.03, 16.79], [-0.62, 11.11, 16.79], [-0.14, 9.57, 17.08], [-1.21, 11.76, 18.1], [3.37, 7.38, 18.1], [1.29, 5.74, 18.67], [-1.29, 9.57, 19.85], [1.21, 3.52, 20.38], [-3.35, 7.89, 20.44], [0.31, 5.75, 21.45], [0.74, 7.28, 21.85], [0.62, 4.16, 21.7], [-0.75, 11.0, 22.32], [-0.56, 7.99, 22.52], [1.52, 4.11, 23.06], [1.8, 7.14, 23.11], [-1.69, 7.93, 23.69], [-1.75, 10.96, 23.61], [-2.21, 9.44, 23.86], [-1.28, 11.65, 24.98], [3.53, 7.82, 25.03], [0.92, 5.58, 25.26], [3.26, 9.57, 6.57], [1.18, 11.08, 6.92], [1.18, 8.07, 6.91], [0.2, 13.4, 7.89], [-3.93, 7.28, 8.17], [0.65, 11.87, 8.17], [-0.7, 3.43, 8.7], [3.88, 8.06, 8.7], [1.59, 11.93, 9.52], [-2.99, 7.21, 9.52], [2.92, 8.02, 10.02], [-1.66, 3.47, 10.02], [2.48, 9.57, 10.3], [-1.08, 4.11, 11.34], [-1.08, 7.38, 11.34], [1.0, 13.4, 11.91], [-1.0, 1.91, 13.09], [1.08, 11.21, 13.66], [1.08, 7.94, 13.66], [-2.43, 5.74, 14.68], [-2.91, 7.29, 14.97], [1.67, 11.86, 14.97], [-1.59, 3.38, 15.47], [2.99, 8.11, 15.47], [0.7, 11.94, 16.29], [-3.88, 7.21, 16.29], [3.96, 8.03, 16.79], [-0.62, 3.46, 16.79], [-0.14, 1.91, 17.08], [-1.21, 4.11, 18.1], [-1.21, 7.38, 18.1], [-3.29, 5.74, 18.67], [3.29, 9.57, 19.85], [1.02, 11.24, 20.37], [1.22, 8.02, 20.54], [-0.02, 13.44, 21.47], [-3.95, 7.27, 21.77], [0.48, 11.89, 21.7], [-0.8, 3.46, 22.07], [4.02, 8.22, 22.35], [1.51, 12.01, 22.95], [-2.93, 7.09, 23.04], [2.95, 8.21, 23.59], [-1.75, 3.53, 23.42], [2.27, 9.67, 23.6], [-1.15, 4.24, 24.67], [-1.3, 7.25, 25.08], [0.86, 13.32, 25.28], [0.34, 14.15, 39.5], [1.86, 11.6, 39.02], [1.86, 3.93, 37.49], [-0.45, 12.85, 37.49], [-0.45, 10.33, 37.49], [1.84, 11.59, 35.83], [-1.21, 11.59, 35.29], [0.31, 14.14, 34.72], [0.3, 11.58, 33.08], [-1.99, 5.2, 33.08], [2.59, 5.2, 33.08], [0.28, 14.13, 31.4], [1.82, 11.59, 30.85], [-1.26, 11.59, 30.32], [-1.25, 3.98, 28.54], [1.09, 10.3, 28.54], [1.05, 12.85, 28.61], [-1.29, 11.37, 27.18], [0.34, 9.04, 39.5], [1.86, 6.49, 39.02], [-2.72, 6.49, 37.49], [-0.45, 7.75, 37.49], [-0.45, 5.22, 37.49], [1.84, 6.48, 35.83], [-1.21, 6.48, 35.29], [0.31, 9.04, 34.72], [0.3, 6.48, 33.08], [2.59, 7.76, 33.08], [-1.99, 7.76, 33.08], [0.31, 9.04, 31.42], [1.81, 6.48, 30.88], [-1.25, 6.48, 30.33], [3.32, 6.38, 28.57], [1.01, 5.19, 28.63], [1.08, 7.77, 28.61], [-1.32, 6.98, 27.25], [0.34, 3.93, 39.5], [-2.72, 9.05, 39.02], [1.86, 9.04, 37.49], [-0.45, 2.64, 37.49], [4.14, 7.77, 37.49], [-2.74, 9.04, 35.83], [3.37, 9.03, 35.29], [0.31, 3.93, 34.72], [0.3, 1.37, 33.08], [-1.99, 10.31, 33.08], [2.59, 10.31, 33.08], [0.28, 3.92, 31.38], [-2.81, 9.03, 30.88], [3.32, 9.04, 30.23], [-1.19, 9.12, 28.83], [-3.63, 7.74, 28.64], [0.96, 2.66, 28.55], [3.37, 8.77, 26.97]], "largest_force_eV_per_A": 0.028}, "run_times": ["structure search with the learned potential PET-MAD and D3 (150 atoms): 397 s on 16 vCPUs (Intel Xeon).", "r²SCAN+rVV10 potentials and edges of a bulk crystal in our DFT code (32 atoms): 9 s on 16 vCPUs (AMD EPYC).", "HSE06 band edges of a bulk crystal in our DFT code (32 atoms): 20 s on 60 vCPUs (Intel Xeon).", "r²SCAN+rVV10 relaxation of a slab in our DFT code, 3 runs (150 atoms): 1,192 to 1,603 s each on 16 vCPUs (Intel Xeon).", "r²SCAN+rVV10 single point of a slab in our DFT code, 7 runs (54 to 150 atoms): 70 to 628 s each on 16 vCPUs (Intel Xeon).", "r²SCAN+rVV10 relaxation of a slab in our DFT code, 4 runs (54 to 96 atoms): 57 to 284 s each on 16 vCPUs (AMD EPYC, Intel Xeon)."]}